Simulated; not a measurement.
{"property": "how strain changes a point defect's energies", "host": "fluorite-type CaF2", "formula": "CaF2", "defect": "Na on a site of Ca", "symbol": "Na_Ca", "method": "Plane-wave PAW DFT, in a supercell of 120 sites with one k-point away from Γ, Gaussian smearing of 0.01 eV and no symmetry, at 0 K and without vibrations, dispersion or spin–orbit coupling. Each charge starts from its own lowest site, structure and spin, which a search of many sites, rebonded shapes and random moves had found in r²SCAN and HSE06, without strain and with an older build. HSE06 relaxed the atoms to 0.005 eV/Å without strain, and to 0.01 at each strain of the series. DD-r²SCAN and r²SCAN each moved the atoms again, without strain. Each method has its own lattice and elastic constants, and its cutoff's middle is 510 eV in HSE06, 570 eV in DD-r²SCAN and 570 eV in r²SCAN. DD-r²SCAN is a dielectric-dependent global hybrid on r²SCAN, whose 45.6% of exact exchange is the inverse of r²SCAN's optical permittivity. G₀W₀ gives only the slope of the host's gap, on r²SCAN's orbitals and lattice and among 4×4×4 k-points. Each relaxed cell was searched for lower electronic states, with an open shell's net spin held. A strained one starts from the unstrained structure and magnetic order, so another form may come lower under strain. Dipoles come from the stress less the perfect supercell's, averaged over the defect's own symmetry. Charged formation energies have Kumagai and Oba's correction, with r²SCAN's static permittivity and its slope in the strain. Their dipoles take the band edge's own slope, in place of the program's estimated offset.", "known_error": "Against measurements, and as a share of their mean size, HSE06 missed the volumes of 12 dopants in Si, Ge, GaAs and diamond by 20% on average, the pressure shifts of 16 levels in Si, Ge, GaAs and InP by 19%, and the traceless dipoles of 6 defects in Si and diamond by 26%, with every clear sign right. Most of those levels' shifts are largely the band's own. No other host was checked, and so no oxide or nitride.", "definitions": "Strain and stress are positive in tension. The conventional cell's a lies along x and its b in the plane of x and y, and tensors are listed as xx, yy, zz, yz, xz and xy. The elastic dipole is minus the formation energy's slope in the strain, with the atoms' chemical potentials fixed. The relaxation volume is that energy's slope in the pressure, where 1 Å³ is 6.24 meV/GPa. It's the crystal's change of volume at a fixed number of sites. An atom's listed neighbours are only its nearest, and may leave out bonds that are over about a tenth longer. A charged defect's values depend on where its electrons go, and have the Fermi level tied to the valence band's top unless they name the conduction band. Where a strain splits either edge, dipoles and slopes take its mean, while the series takes the highest valence state and the lowest conduction one. Under biaxial strain the crystal is a film on the named plane with a free face, and under uniaxial stress a bar along the named direction with free sides, both by linear elasticity. Slopes are for the printed orientation under each equivalent plane or direction. The series takes at each sign the one that lowers the energy most, as if the defect could turn. Each charge is oriented and turned by itself, so the difference of two charges' printed slopes needn't be a level's.", "notes": ["All the methods share a supercell and k-point that needn't have the host's symmetry. Where an unpaired electron has nearly equal orbitals to choose from, that can pick one or turn the dipole."], "host_crystal": {"space_group": "Fm-3m", "a_b_c_Å": {"HSE06": [5.468, 5.468, 5.468], "DD-r²SCAN": [5.404, 5.404, 5.404], "r²SCAN": [5.438, 5.438, 5.438]}, "volume_per_atom_Å3": {"HSE06": 13.62, "DD-r²SCAN": 13.15, "r²SCAN": 13.4}, "bulk_modulus_GPa": {"HSE06": 83, "DD-r²SCAN": 95, "r²SCAN": 89}, "elastic_constants_in_HSE06_GPa": {"C11": 165, "C12": 43, "C44": 32}, "band_gap_eV": {"HSE06": 9.34, "DD-r²SCAN": 12.89, "r²SCAN": 8.03}, "gap_under_pressure_meV_per_GPa": {"HSE06": 76.0, "DD-r²SCAN": 70.9, "r²SCAN": 67.1, "G₀W₀": 65.9}, "dipole_to_add_per_unit_charge_for_the_conduction_band_in_HSE06_eV": [6.3, 6.3, 6.3, 0.0, 0.0, 0.0]}, "states": [{"charge": 1, "net_spin_μB": 2, "structure_in_HSE06": {"point_group_within_0.04_Å": "2", "in_words": "One Na has 8 F at 2.25 to 2.47 Å, and lies 0.33 Å from a site of Ca, which in the perfect crystal has 8 neighbours at a mean 2.37 Å. The host's other largest moves are F by 0.50 Å, F by 0.48 Å and F by 0.31 Å. The largest moments, in μB, are 0.50 on F, 0.50 on F, 0.47 on F and 0.47 on F.", "nearest_atoms_Å": ["Na 0.00 0.00 0.00", "F 1.24 1.44 1.20", "F 1.18 -1.44 1.26", "F -1.60 -1.37 0.82", "F 0.84 1.39 -1.60", "F -1.10 1.30 -1.59", "F -1.60 -1.30 -1.12", "F 1.18 -1.40 -1.64", "F -1.65 1.41 1.19"]}, "Bader_charges_and_volumes_in_HSE06": "Na +0.91 e and 7.6 Å³; the perfect host's Ca +1.71 e and 11.4 Å³; the perfect host's F -0.86 e and 14.6 Å³", "elastic_dipole_eV": {"HSE06": [2.0, 6.3, 2.0, -0.1, 0.1, 0.1], "DD-r²SCAN": [1.3, 5.9, 1.3, -0.3, 0.1, 0.3], "r²SCAN": [0.8, 5.9, 0.8, -0.1, 0.0, 0.1]}, "relaxation_volume_Å3": {"HSE06": 6.6, "DD-r²SCAN": 4.8, "r²SCAN": 4.5}, "relaxation_volume_with_the_Fermi_level_at_the_conduction_band_Å3": {"HSE06": 18.8, "DD-r²SCAN": 16.2, "r²SCAN": 15.3}, "slopes_of_the_formation_energy": {"meV_per_%_of_biaxial_strain": {"(0 0 1), (1 0 0)": {"HSE06": -73, "DD-r²SCAN": -65, "r²SCAN": -63}, "(0 1 0)": {"HSE06": -6, "DD-r²SCAN": 7, "r²SCAN": 17}}, "meV_per_%_of_strain_under_uniaxial_stress": {"[1 1 0], [0 1 -1]": {"HSE06": -20, "DD-r²SCAN": -22, "r²SCAN": -18}, "[1 -1 0], [0 1 1]": {"HSE06": -18, "DD-r²SCAN": -14, "r²SCAN": -15}, "[1 0 -1]": {"HSE06": 0, "DD-r²SCAN": 3, "r²SCAN": 5}, "[1 0 1]": {"HSE06": -3, "DD-r²SCAN": 1, "r²SCAN": 4}}}}, {"charge": 0, "net_spin_μB": 1, "structure_in_HSE06": {"point_group_within_0.04_Å": "mm2", "in_words": "One Na has 8 F at 2.28 to 2.48 Å, and lies 0.26 Å from a site of Ca, which in the perfect crystal has 8 neighbours at a mean 2.37 Å. The host's other largest moves are F by 0.41 Å and F by 0.39 Å. The largest moments, in μB, are 0.48 on F and 0.48 on F.", "nearest_atoms_Å": ["Na 0.00 0.00 0.00", "F 1.27 1.26 1.42", "F 1.26 1.26 -1.43", "F -1.52 -1.52 -0.96", "F -1.52 -1.52 0.97", "F 1.23 -1.59 -1.43", "F -1.59 1.22 1.44", "F -1.59 1.22 -1.44", "F 1.23 -1.60 1.45"]}, "Bader_charges_and_volumes_in_HSE06": "Na +0.91 e and 8.0 Å³", "elastic_dipole_eV": {"HSE06": [3.5, 3.5, -0.7, 0.0, 0.0, 0.1], "DD-r²SCAN": [3.0, 3.0, -1.4, 0.0, 0.0, 0.3], "r²SCAN": [3.1, 3.1, -1.8, 0.0, 0.0, 0.2]}, "relaxation_volume_Å3": {"HSE06": 4.0, "DD-r²SCAN": 2.6, "r²SCAN": 2.6}, "slopes_of_the_formation_energy": {"meV_per_%_of_biaxial_strain": {"(0 0 1)": {"HSE06": -73, "DD-r²SCAN": -67, "r²SCAN": -71}, "(0 1 0), (1 0 0)": {"HSE06": -10, "DD-r²SCAN": 1, "r²SCAN": 4}}, "meV_per_%_of_strain_under_uniaxial_stress": {"[1 1 0]": {"HSE06": -21, "DD-r²SCAN": -23, "r²SCAN": -21}, "[1 -1 0]": {"HSE06": -17, "DD-r²SCAN": -14, "r²SCAN": -16}, "[1 0 -1], [0 1 1], [1 0 1], [0 1 -1]": {"HSE06": -3, "DD-r²SCAN": 0, "r²SCAN": 1}}}}, {"charge": -1, "net_spin_μB": 0, "structure_in_HSE06": {"point_group_within_0.1_Å": "m-3m", "in_words": "One Na has 8 F at 2.45 to 2.46 Å, and lies on a site of Ca, which in the perfect crystal has 8 neighbours at a mean 2.37 Å.", "nearest_atoms_Å": ["Na 0.00 0.00 0.00", "F 1.42 1.42 1.42", "F -1.42 -1.42 -1.42", "F -1.42 1.42 1.42", "F -1.42 1.42 -1.42", "F 1.42 1.42 -1.42", "F -1.42 -1.42 1.42", "F 1.42 -1.42 1.42", "F 1.42 -1.42 -1.42"]}, "Bader_charges_and_volumes_in_HSE06": "Na +0.91 e and 8.4 Å³", "elastic_dipole_eV": {"HSE06": [2.4, 2.4, 2.4, 0.0, 0.0, 0.0], "DD-r²SCAN": [2.1, 2.1, 2.1, 0.0, 0.0, 0.0], "r²SCAN": [2.0, 2.0, 2.0, 0.0, 0.0, 0.0]}, "relaxation_volume_Å3": {"HSE06": 4.6, "DD-r²SCAN": 3.6, "r²SCAN": 3.6}, "relaxation_volume_with_the_Fermi_level_at_the_conduction_band_Å3": {"HSE06": -7.5, "DD-r²SCAN": -7.8, "r²SCAN": -7.2}, "slopes_of_the_formation_energy": {"meV_per_%_of_biaxial_strain": {"(0 0 1), (0 1 0), (1 0 0)": {"HSE06": -36, "DD-r²SCAN": -30, "r²SCAN": -29}}, "meV_per_%_of_strain_under_uniaxial_stress": {"[1 1 0], [1 -1 0], [1 0 -1], [0 1 1], [1 0 1], [0 1 -1]": {"HSE06": -9, "DD-r²SCAN": -8, "r²SCAN": -8}}}}], "levels": [{"transition": "(+1/0)", "notes": ["In r²SCAN it lies outside the gap."], "above_the_valence_band_eV": {"HSE06": 0.72, "DD-r²SCAN": 2.71, "r²SCAN": -0.23}, "growth_of_its_distance_from_the_valence_band_meV_per_GPa": {"HSE06": -16, "DD-r²SCAN": -14, "r²SCAN": -12}, "growth_of_its_distance_from_the_conduction_band_meV_per_GPa": {"HSE06": 92, "DD-r²SCAN": 85, "r²SCAN": 79}}, {"transition": "(0/-1)", "above_the_valence_band_eV": {"HSE06": 1.21, "DD-r²SCAN": 3.23, "r²SCAN": 0.25}, "growth_of_its_distance_from_the_valence_band_meV_per_GPa": {"HSE06": 4, "DD-r²SCAN": 6, "r²SCAN": 6}, "growth_of_its_distance_from_the_conduction_band_meV_per_GPa": {"HSE06": 72, "DD-r²SCAN": 65, "r²SCAN": 61}}], "agreement_of_the_methods": "Each of the defect's volumes and slopes has 3 methods. Of the 19 that aren't close to zero, they differ on the sign of 2 (the biaxial slope for the charge +1 on (0 1 0) and the biaxial slope for the charge 0 on (0 1 0)), and their range is a median 19% of the largest size. They agree on the order of the charges' volumes.", "series_in_HSE06": {"hydrostatic_pressure": {"volume_change_%": [-1.5, 0.0, 1.5], "pressure_GPa": [1.3, 0.0, -1.21], "band_gap_eV": [9.437, 9.341, 9.246], "charge_+1": {"change_in_formation_energy_meV": [48, 0, -54], "the_same_at_the_conduction_band_meV": [144, 0, -149], "mean_distance_from_Na_to_its_8_nearest_F_Å": [2.313, 2.33, 2.347]}, "charge_0": {"change_in_formation_energy_meV": [29, 0, -34], "mean_distance_from_Na_to_its_8_nearest_F_Å": [2.379, 2.397, 2.416]}, "charge_-1": {"change_in_formation_energy_meV": [34, 0, -37], "mean_distance_from_Na_to_its_8_nearest_F_Å": [2.441, 2.46, 2.479]}, "(+1/0)_above_the_valence_band_eV": [0.705, 0.724, 0.744], "(0/-1)_above_the_valence_band_eV": [1.213, 1.208, 1.205]}, "biaxial_strain_on_(0 0 1)_unless_another_is_named": {"strain_%": [-2.0, -1.0, 0.0, 1.0, 2.0], "stress_GPa": [-3.94, -1.91, 0.0, 1.8, 3.49], "volume_change_per_unit_strain": 1.48, "band_gap_eV": [9.45, 9.402, 9.341, 9.188, 9.03], "rise_of_the_valence_top_beyond_its_mean_slope_meV": [63, 29, 0, 56, 113], "charge_+1": {"plane": ["(0 1 0)", "(0 1 0)", null, "(0 0 1)", "(0 0 1)"], "change_in_formation_energy_meV": [38, 26, 0, -26, -70], "the_same_at_the_conduction_band_meV": [147, 87, 0, -178, -381], "mean_distance_from_Na_to_its_8_nearest_F_Å": [2.302, 2.315, 2.33, 2.348, 2.369]}, "charge_0": {"plane": ["(0 1 0)", "(0 1 0)", null, "(0 0 1)", "(0 0 1)"], "change_in_formation_energy_meV": [-7, 3, 0, -78, -167], "mean_distance_from_Na_to_its_8_nearest_F_Å": [2.363, 2.38, 2.397, 2.418, 2.439]}, "charge_-1": {"change_in_formation_energy_meV": [-7, 2, 0, -94, -197], "mean_distance_from_Na_to_its_8_nearest_F_Å": [2.423, 2.441, 2.46, 2.479, 2.499]}, "(+1/0)_above_the_valence_band_eV": [0.679, 0.701, 0.724, 0.671, 0.626], "(0/-1)_above_the_valence_band_eV": [1.208, 1.207, 1.208, 1.192, 1.178]}, "uniaxial_stress_along_[1 1 0]_unless_another_is_named": {"strain_%": [-1.0, 0.0, 1.0], "stress_GPa": [-0.98, 0.0, 0.94], "volume_change_per_unit_strain": 0.38, "band_gap_eV": [9.358, 9.341, 9.302], "rise_of_the_valence_top_beyond_its_mean_slope_meV": [7, 0, 14], "charge_+1": {"direction": ["[1 0 -1]", null, "[1 1 0]"], "change_in_formation_energy_meV": [5, 0, -7], "the_same_at_the_conduction_band_meV": [22, 0, -46], "mean_distance_from_Na_to_its_8_nearest_F_Å": [2.327, 2.33, 2.335]}, "charge_0": {"direction": ["[1 0 -1]", null, "[1 1 0]"], "change_in_formation_energy_meV": [0, 0, -21], "mean_distance_from_Na_to_its_8_nearest_F_Å": [2.393, 2.397, 2.403]}, "charge_-1": {"change_in_formation_energy_meV": [1, 0, -24], "mean_distance_from_Na_to_its_8_nearest_F_Å": [2.456, 2.46, 2.465]}, "(+1/0)_above_the_valence_band_eV": [0.719, 0.724, 0.71], "(0/-1)_above_the_valence_band_eV": [1.209, 1.208, 1.205]}}, "run_times": ["HSE06 relaxation and search for lower states of the perfect supercell, in the DFT code (120 atoms): 22 s on one H200.", "HSE06 relaxation and search for lower states, in the DFT code, 3 runs (120 atoms): 1,057 to 1,962 s each on 8 vCPUs (AMD EPYC, Intel Xeon).", "HSE06 relaxations and searches for lower states under strain of the perfect supercell, in the DFT code, 5 runs (120 atoms): 42 to 66 s each on one H200.", "HSE06 relaxations and searches for lower states under strain, in the DFT code, 3 runs (120 atoms): 6,292 to 16,625 s each on 8 vCPUs (AMD EPYC, Intel Xeon).", "DD-r²SCAN relaxation and search for lower states of the perfect supercell, in the DFT code (120 atoms): 37 s on one H200.", "DD-r²SCAN relaxation and search for lower states, in the DFT code, 3 runs (120 atoms): 41 to 66 s each on one H100.", "r²SCAN relaxation and search for lower states of the perfect supercell, in the DFT code (120 atoms): 142 s on 8 vCPUs (AMD EPYC).", "r²SCAN relaxation and search for lower states, in the DFT code, 3 runs (120 atoms): 143 to 652 s each on 8 vCPUs (Intel Xeon)."]}